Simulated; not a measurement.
{"property": "segregation of a dopant, solute or vacancy to a planar fault", "host": "AlAs", "host_structure": "zinc-blende", "fault": "intrinsic stacking fault on (1 1 1)", "guest": "Si on a site of As, at a charge of −1", "series": ["Guests on sites of As at the intrinsic stacking fault on (1 1 1) in zinc-blende AlAs"], "definition": "A segregation energy is that of the cell with the guest at a site, less that with it at the reference, 12.7 Å from the fault's middle. A negative one means that the fault binds the guest. The cell has a uniform background of opposite charge, and no free carriers. The record is for this charge alone, which needn't be the stable one. The fault is polar: in r²SCAN an electron's potential energy steps by +0.049 eV across it, as the height rises towards the cation face. So a negative guest lies 0.049 eV higher anywhere above the fault, until free carriers screen the step. Its energies are shifted to count from the crystal on the other side, with the repeated cell's own field taken out. Every method takes r²SCAN's step, so they agree more than they otherwise would.", "method": "r²SCAN, with plane waves and PAW, in a fixed periodic cell of 192 sites, in which the faults lie 26 Å apart and the guest 13.9 Å from its images. The learned potential PET-MAD, which knows no charge, relaxed 20 starts, with the guest or its neighbours pushed off each site. r²SCAN relaxed every atom, from each ideal site, shaken and without symmetry. The plane waves faded out smoothly about a cutoff of 390 eV, with Gaussian smearing of 0.01 eV, and energies are taken to zero width. The k-mesh was 2×2×1, shifted off Γ. The DFT code's search for lower electronic states ran on each final structure, and included magnetic ones. HSE06 and PBEsol repeated the main sites as single points on r²SCAN's structures, at 300 and 300 eV. The structures were scaled by 0.999 for PBEsol, which brings the pure host to that functional's own volume. There is no spin–orbit coupling, and no vibration or temperature. Neighbours are listed out to 3.00 Å, or to 1.22 times the nearest one's distance if that is more.", "known_errors": "No segregation energy has been checked against a measurement. Wider or longer cells moved ten guests' energies by 0.003 eV (3%) on average, and at most by 0.019. A search with about three times the starts, and harder shakes, changed one of 32 cases drawn at random by over 0.01 eV: an interstitial H, by 0.08. None of those guests had a lone pair.", "segregation_energy_on_the_site_nearest_the_fault's_middle_eV": {"r2SCAN": 0.024, "HSE06": 0.022, "PBEsol": 0.023}, "agreement": "The methods agree on the sign. They span 0.002, or 9% of their mean size.", "lowest_site_near_the_fault": {"height_ang": -3.7, "segregation_energy_eV": {"r2SCAN": -0.002, "HSE06": -0.004, "PBEsol": -0.003}}, "sites": [{"height_ang": -0.41, "segregation_energy_eV": {"r2SCAN": 0.024, "HSE06": 0.022, "PBEsol": 0.023}, "r2SCAN": {"without_the_guest": {"stacking": "hexagonal", "neighbours_ang": "3 Al at 2.461, 1 Al at 2.467", "bader_charge_e": -2.11}, "neighbours_ang": "3 Al at 2.402, 1 Al at 2.410", "move_off_the_site_ang": 0.0, "bader_charge_e": -2.41, "gap_on_a_mesh_that_misses_the_band_edges_eV": 1.78}}, {"height_ang": 2.88, "segregation_energy_eV": {"r2SCAN": 0.047, "HSE06": 0.047, "PBEsol": 0.046}, "r2SCAN": {"without_the_guest": {"stacking": "hexagonal", "neighbours_ang": "3 Al at 2.459, 1 Al at 2.467", "bader_charge_e": -2.11}, "neighbours_ang": "3 Al at 2.400, 1 Al at 2.410", "move_off_the_site_ang": 0.0, "bader_charge_e": -2.41, "gap_on_a_mesh_that_misses_the_band_edges_eV": 1.79}}, {"height_ang": -3.7, "segregation_energy_eV": {"r2SCAN": -0.002, "HSE06": -0.004, "PBEsol": -0.003}, "r2SCAN": {"without_the_guest": {"stacking": "cubic", "neighbours_ang": "4 Al at 2.461", "bader_charge_e": -2.11}, "neighbours_ang": "4 Al at 2.402", "move_off_the_site_ang": 0.0, "bader_charge_e": -2.41, "gap_on_a_mesh_that_misses_the_band_edges_eV": 1.83}}, {"height_ang": -10.26, "segregation_energy_eV": {"r2SCAN": -0.001}, "r2SCAN": {"without_the_guest": {"stacking": "cubic", "neighbours_ang": "4 Al at 2.459", "bader_charge_e": -2.11}, "neighbours_ang": "4 Al at 2.400", "move_off_the_site_ang": 0.0, "bader_charge_e": -2.41, "gap_on_a_mesh_that_misses_the_band_edges_eV": 1.91}}, {"height_ang": 12.71, "role": "the reference", "stands_at_eV": 0.049, "r2SCAN": {"without_the_guest": {"stacking": "cubic", "neighbours_ang": "4 Al at 2.459", "bader_charge_e": -2.11}, "neighbours_ang": "4 Al at 2.400", "move_off_the_site_ang": 0.0, "bader_charge_e": -2.41, "gap_on_a_mesh_that_misses_the_band_edges_eV": 1.9}}], "clean_fault_r2SCAN": {"energy_mJ_per_m2": 27.0, "expansion_along_the_normal_ang": 0.024, "volume_for_each_site_ang3": 22.91}, "perfect_crystal_r2SCAN": {"space_group": "F-43m (216)", "unstrained_cell_to_which_the_indices_refer": {"a_ang": 5.679, "b_ang": 5.679, "c_ang": 5.679, "alpha": 90.0, "beta": 90.0, "gamma": 90.0}, "bulk_modulus_at_fixed_shape_and_sites_GPa": 76, "unstrained_gap_eV": 1.81}, "structures_r2SCAN": {"about": "The atoms are those nearest the guest, in Å from it, with z along the fault's normal.", "cell_ang": [[12.047, -6.955, 0.0], [0.0, 13.91, 0.0], [0.0, 0.0, 26.253]], "at_a_height_of_-0.41_ang": ["Si 0.000 0.000 0.000", "Al 1.960 1.132 0.804", "Al 0.000 -2.264 0.804", "Al -1.961 1.132 0.804", "Al 0.000 0.000 -2.410", "As 2.022 3.478 0.004", "As 4.023 0.012 0.004", "As -2.002 -3.490 0.004", "As 2.001 -3.490 0.004", "As -4.023 0.012 0.004", "As -2.022 3.478 0.004", "As 2.017 1.164 3.292", "As 0.000 -2.328 3.292", "As -2.017 1.164 3.292", "As 2.003 1.157 -3.309", "As 0.000 -2.313 -3.309", "As -2.004 1.157 -3.309", "Al 0.000 0.000 4.084"], "at_the_reference": ["Si 0.000 0.000 0.000", "Al -1.961 -1.132 0.796", "Al 0.000 2.264 0.795", "Al 1.961 -1.132 0.795", "Al 0.000 0.000 -2.401", "As 0.000 2.332 3.277", "As 2.020 -1.166 3.277", "As -2.020 -1.166 3.278", "As 2.004 1.157 -3.291", "As 2.003 3.488 0.006", "As 4.023 -0.009 0.006", "As -2.019 -3.479 0.006", "As 2.019 -3.479 0.006", "As -4.023 -0.009 0.005", "As -2.004 3.488 0.005", "As 0.000 -2.315 -3.291", "As -2.004 1.157 -3.292"]}, "run_times": ["r²SCAN relaxation of the perfect crystal, in the DFT code (2 atoms): 7 s on 8 vCPUs (AMD EPYC).", "r²SCAN relaxation of a fault, with single points of it and of the perfect crystal, in the DFT code, 2 runs (16 to 28 atoms): 43 to 103 s each on 16 vCPUs (AMD EPYC).", "a search of a guest's sites and forms on the learned potential PET-MAD (192 atoms): 128 s on 16 vCPUs (AMD EPYC).", "r²SCAN runs of the wide cell without a guest, in the DFT code, 2 runs (192 atoms): 52 to 117 s each on 16 vCPUs (AMD EPYC, AMD EPYC 9755).", "r²SCAN relaxation and single point of a guest at one site, in the DFT code, 5 runs (192 atoms): 287 to 894 s each on 16 vCPUs (AMD EPYC, Intel Xeon).", "HSE06 single points on r²SCAN's structures, in the DFT code (192 atoms): 66 s on one H100.", "PBEsol search for the perfect crystal's volume, in the DFT code (2 atoms): 4 s on 8 vCPUs (AMD EPYC).", "PBEsol single points on r²SCAN's structures, in the DFT code, 4 runs (192 atoms): 167 to 287 s each on 16 vCPUs (Intel Xeon)."]}